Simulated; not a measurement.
{"material": "amorphous As₂₂Si₁₉S₅₉", "family": "chalcogenide glasses", "design": {"Ge": 0, "As": 22, "Sb": 0, "Si": 19, "Ga": 0, "chalcogens": {"S": 100}}, "nominal_atomic_percent": {"As": 22, "Si": 19, "S": 59.0}, "method": "One small cell of this glass, which a learned potential quenched from the melt. r²SCAN-D3 in the DFT code relaxed the atoms without spin, in a cell whose volume the potential had set, and HSE06 was run on the result. A gap lies between a cell's highest filled and lowest empty levels at Γ. The gap without tail states leaves about four orbitals per hundred atoms out of each band. The formation energy is from the elements' crystals, with no correction. The quench is many orders of magnitude faster than any real melt's, and the glass has no hydrogen or pores, so a deposited film may be denser or lighter. This composition may crystallise or unmix when it is really melted. In tests r²SCAN-D3 lowered the potential's resting cells by 20 to 75 meV/atom, so the potential's structures are approximate.", "check_against_measurements": "None of these values has been checked against measurements.", "atoms_in_the_cell": {"As": 18, "S": 47, "Si": 15}, "shows_crystalline_order": false, "formation_energy_ev_per_atom": -0.385, "r2scan_gap_ev": 0.875, "r2scan_gap_without_tail_states_ev": 2.557, "hse06_gap_ev": 1.224, "hse06_gap_without_tail_states_ev": 3.158, "relaxation": {"converged": true, "steps": 36, "energy_change_ev": -2.733, "largest_force_left_ev_per_angstrom": 0.044}, "structure_from_the_learned_potential": {"cubic_cell_side_angstrom": 13.435, "positions_angstrom": {"As": [[3.875, 8.227, 10.969], [6.118, 6.74, 9.078], [7.361, 3.305, 2.966], [0.065, 9.285, 4.949], [5.603, 5.962, 12.695], [5.183, 3.703, 5.683], [12.704, 1.044, 0.34], [10.856, 4.523, 9.369], [3.219, 3.443, 4.156], [1.079, 9.464, 2.666], [2.51, 1.659, 5.848], [10.482, 2.72, 3.082], [13.028, 3.597, 10.171], [10.802, 4.074, 0.923], [12.653, 6.263, 2.835], [13.321, 2.835, 7.813], [9.686, 7.885, 2.186], [4.365, 5.809, 10.555]], "S": [[2.867, 1.742, 0.666], [4.186, 4.674, 0.484], [4.737, 10.138, 6.385], [0.152, 0.283, 11.821], [4.128, 2.425, 7.229], [13.121, 0.624, 8.215], [5.272, 13.177, 2.522], [8.604, 8.257, 0.202], [4.532, 6.753, 7.428], [7.392, 8.405, 5.867], [11.06, 2.335, 12.901], [3.051, 10.248, 3.435], [10.505, 12.925, 6.39], [1.601, 13.166, 2.598], [7.406, 12.03, 5.019], [7.785, 1.246, 7.305], [8.708, 1.605, 2.289], [6.385, 1.897, 13.376], [0.946, 5.405, 10.003], [3.82, 11.747, 0.027], [1.775, 8.252, 6.06], [0.681, 10.274, 12.594], [6.346, 2.097, 4.596], [4.59, 7.951, 13.092], [10.075, 0.392, 9.799], [10.964, 2.988, 7.385], [11.988, 7.508, 11.606], [7.726, 3.05, 10.254], [11.625, 6.302, 8.229], [12.96, 4.643, 1.293], [1.618, 7.114, 2.62], [3.535, 13.085, 5.453], [5.957, 9.716, 2.13], [6.659, 13.421, 10.373], [4.595, 7.208, 4.17], [7.476, 11.698, 0.08], [4.25, 2.53, 10.995], [1.949, 4.958, 5.295], [7.818, 11.159, 8.101], [0.478, 11.465, 5.519], [11.891, 7.939, 1.548], [9.429, 10.073, 2.696], [11.503, 10.965, 10.827], [11.647, 12.476, 0.631], [0.47, 8.761, 9.314], [5.831, 8.796, 9.956], [9.114, 4.221, 4.093]], "Si": [[12.706, 11.863, 12.332], [12.929, 6.935, 9.785], [5.641, 11.565, 1.154], [3.433, 13.281, 1.473], [2.129, 11.969, 4.293], [5.282, 8.112, 5.986], [8.403, 12.715, 6.762], [8.133, 1.149, 9.385], [11.044, 0.852, 7.953], [7.877, 9.954, 1.253], [6.853, 10.433, 6.329], [4.444, 2.729, 13.122], [12.894, 9.384, 11.097], [6.262, 1.864, 11.253], [2.524, 6.887, 4.608]]}}, "structure_relaxed_by_dft": {"cubic_cell_side_angstrom": 13.435, "positions_angstrom": {"As": [[4.208, 8.684, 10.895], [5.297, 6.07, 9.111], [7.109, 3.358, 2.83], [0.177, 9.612, 4.422], [5.468, 6.287, 12.528], [5.342, 4.162, 5.914], [13.08, 0.991, 0.38], [10.63, 3.943, 10.661], [3.79, 3.548, 4.053], [1.666, 9.774, 2.389], [2.862, 1.873, 5.771], [10.283, 3.812, 2.426], [13.057, 3.536, 10.419], [11.008, 3.954, 13.327], [12.282, 5.762, 2.462], [12.937, 2.423, 8.137], [9.858, 8.199, 2.21], [3.601, 6.264, 10.898]], "S": [[3.048, 2.094, 0.755], [4.34, 5.018, 0.653], [4.701, 9.856, 6.768], [0.613, 0.079, 11.971], [4.343, 2.633, 7.295], [12.861, 0.231, 8.725], [5.622, 0.206, 2.485], [8.738, 8.485, 0.182], [3.703, 6.661, 7.575], [7.069, 7.647, 6.456], [11.115, 1.738, 12.863], [3.536, 10.426, 3.534], [10.54, 12.247, 6.756], [1.969, 13.392, 2.694], [7.707, 10.971, 5.267], [7.46, 0.424, 7.115], [8.758, 1.951, 2.42], [6.538, 2.369, 13.018], [0.328, 5.409, 9.362], [4.15, 12.138, 0.043], [1.332, 7.99, 5.57], [0.935, 10.094, 12.176], [6.98, 2.841, 5.024], [4.761, 8.379, 13.07], [9.543, 0.067, 9.903], [10.752, 2.37, 7.463], [12.244, 7.359, 12.041], [7.377, 2.911, 9.536], [10.355, 5.881, 9.611], [13.013, 4.635, 0.638], [2.035, 7.573, 2.139], [3.943, 13.288, 5.544], [6.376, 10.188, 2.16], [6.092, 0.054, 10.384], [4.618, 7.19, 4.243], [7.789, 12.08, 13.406], [4.104, 3.067, 11.008], [1.957, 4.859, 4.461], [7.825, 10.574, 8.49], [0.85, 11.551, 5.4], [12.039, 7.921, 1.769], [9.894, 10.48, 2.445], [11.353, 10.919, 11.422], [12.315, 12.363, 0.975], [12.74, 8.667, 9.117], [6.154, 8.039, 9.835], [8.636, 5.187, 2.834]], "Si": [[13.023, 11.728, 12.502], [12.275, 6.775, 9.995], [5.994, 12.0, 1.142], [3.742, 0.217, 1.5], [2.605, 12.151, 4.334], [4.935, 7.79, 6.265], [8.446, 11.957, 6.983], [7.68, 0.811, 9.175], [10.819, 0.358, 8.19], [8.241, 10.327, 1.114], [6.825, 9.751, 6.787], [4.555, 3.154, 13.125], [12.666, 9.259, 11.182], [6.01, 2.102, 10.958], [2.484, 6.916, 4.125]]}}, "run_times": ["a learned potential's quench at 0.5 K/ps in LAMMPS, 4 melts to a run, 4 runs (400 atoms): 4,292 to 5,902 s each on 4 vCPUs (AMD EPYC, Intel Xeon).", "a learned potential's quench of 6 small cells in LAMMPS (80 atoms): 232 s on 4 vCPUs (AMD EPYC).", "r²SCAN-D3 relaxation, 6 runs (80 to 83 atoms): 85 to 315 s each on 16 vCPUs (AMD EPYC, Intel Xeon).", "r²SCAN-D3 single point, 6 runs (80 to 83 atoms): 12 to 29 s each on 16 vCPUs (Intel Xeon).", "HSE06 single point, 6 runs (80 to 83 atoms): 17 to 36 s each on 16 vCPUs (AMD EPYC, Intel Xeon)."]}